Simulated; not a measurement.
{"series": "The size of Al on a site of Si in crystals with a gap, at the charge 0", "what_changes": "the host", "about": "These values are gathered from the members' own records, and the series may have further members that aren't given here. A pair of members is compared in the methods that have both. The methods disagree on it if two put it in opposite orders, each by more than any stated margin, and it's otherwise too close to tell if one is within that margin. Signs are counted likewise. A percentage is null where the mean size is within the margin. Agreement between methods doesn't show that they're right.", "quantities": [{"quantity": "the relaxation volume, in Å³", "methods_and_checks": ["Plane-wave PAW DFT, from supercells' stresses, with each method on its own lattice. Against measurements, and as a share of their mean size, HSE06 missed the volumes of 12 dopants in Si, Ge, GaAs and diamond by 20% on average, the pressure shifts of 16 levels in Si, Ge, GaAs and InP by 19%, and the traceless dipoles of 6 defects in Si and diamond by 26%, with every clear sign right. Most of those levels' shifts are largely the band's own. No other host was checked, and so no oxide or nitride."], "members": [{"member": "3C-SiC", "HSE06": 3.7, "DD-r²SCAN": 3.7, "r²SCAN": 3.6}, {"member": "4H-SiC", "HSE06": 3.6, "DD-r²SCAN": 3.6, "r²SCAN": 3.5}, {"member": "orthorhombic Si2N2O", "HSE06": 6.5, "DD-r²SCAN": 6.4, "HSEsol": 6.3}, {"member": "α-quartz", "note": "This volume may depend on the supercell."}, {"member": "β-Si3N4", "HSE06": 5.0, "DD-r²SCAN": 5.0, "r²SCAN": 4.8}]}]}